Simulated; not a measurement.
{"film": "amorphous Ga–Zn oxide (Ga:Zn = 2:1)", "defect": "one added Cl", "series": "Added Cl atoms in amorphous Ga–Zn oxide (Ga:Zn = 2:1), from site to site", "method": "Plane-wave PAW DFT in our DFT code, at the one k-point (¼, ¼, ¼) and at the film's own fixed lattice. r²SCAN found the structures, with the middle of a smooth cutoff at 330 eV in the searches and then at 540 eV. HSE06, DD-PBE0 and HISS are single points at those structures, at 510 eV. DD-PBE0 has 1/ε∞ = 0.313 of exact exchange, by the film's calculated ε∞, and HISS is a double range-separated hybrid. An even number of electrons was relaxed without spin, and then tested for a lower magnetic state in r²SCAN, but not in the hybrids. \"HSE06, relaxed\" is no single point, but has each structure converged again in HSE06. At each charge DFT relaxed starting structures about the site. Where a first round of those gave a form of the wanted sort, with an even number of electrons, a learned potential proposed more. The lowest form of that sort was taken, which needn't be the lowest in the cell. Where hops were searched, it then settled, step by step, into any lower minimum that it reaches with its charge kept, either over less than 0.2 eV or, if that minimum is no hop away, by a way no higher than its lowest hop. The film wasn't annealed about it. Only the ion Cl⁻ was searched, between the film's atoms or in the place of an O that it pushes out. The first starts lay within about 3.5 Å of the chosen O, and were followed wherever they relaxed to. A hop moves the defect by over 1.5 Å, or changes which anions are bonded to each other. It keeps its charge all the way, and in r²SCAN has a barrier back of at least 0.15 eV. Ways on which the charge leaves for a band weren't aimed at, and don't count. A move of under 2.5 Å counts only if the ion both loses a metal and gains one. Changing places with an O was hardly searched. A hop may only cross the void that it's in, and leaving that can take several times as much, so the lowest doesn't show how mobile it is. A hop's barrier is r²SCAN's highest saddle over the start, with no zero-point energy or correction for images. Where it has several, those within 0.1 eV of that one were tested too, and some lower ones, as where its prefactor is large. Its rate adds the waiting time over any of them that lengthens the wait by a quarter or more in some method. An untested one may still be the slowest. A rate is along that one way, and counts no time in any minimum but the start. A hop's end may fall further. A single hop may be undone, so these aren't the activation energies of diffusion. Climbing-image nudged elastic bands (NEBs) ran towards the likeliest neighbouring minima. A saddle was sought at each hump, and any that converged was relaxed down both sides, until saddles, or NEBs with no hump, joined the two ends, or a few rounds had run. The lowest hops found are given, with each sort of end in turn. Rates are from harmonic transition-state theory with quantum modes and no thermal expansion, times Skodje and Truhlar's tunnelling factor for a parabolic barrier. A prefactor is one saddle's rate divided by exp(−barrier/kT), so it includes the zero-point energy, which the barrier leaves out. Every method's rate has r²SCAN's prefactor, in which any other mode within 15 cm⁻¹ of zero counts as 15. The modes are the whole cell's, at the lower cutoff. Structures and charges are r²SCAN's. A way that was still unjoined after a few rounds of NEBs was dropped, unless those put it under every joined hop, in which case more were run. In, Ga and Zn count as bonded to O, F or N within 2.65, 2.35 and 2.5 Å, and to Cl within 0.35 more. Two anions are bonded within 2.1 Å, or 2.3 with Cl. A metal's count of O leaves out an added O₂. Its bond to O is broken or made if it passes that length by 0.15 Å on both sides.", "film's_making": "The film is modelled by 8 cubic, periodic and stoichiometric cells of 168 atoms, with no surface and no hydrogen of their own. A learned potential cooled each from a melt, at 10 K/ps from 1,900 to 700 K, at no pressure. r²SCAN relaxed the cells to zero pressure, though a cube keeps a shear stress of about 1 GPa, and aged them: it put a vacancy (neutral, and +2) or a proton at each O, or a hydride beside each metal atom, relaxed, undid that and relaxed again, and kept any form that was over 0.04 eV lower with no O–O or metal–metal bond. A wider search can still find lower ones. A sputtered or ALD film isn't made so, and its structure may differ.", "known_errors": "At 14 sites of seven such defects in two compositions, r²SCAN's search was repeated with about twice the starts and paths. Two, of F and Cl in an O's place, found lower starts and hadn't ended. Of the others' 14 lowest barriers, eight stayed within 0.05 eV, and six fell, by 3 to 23%, so a lower hop is often missed. Converged again in cells four times as large, in r²SCAN at the lower cutoff, 13 barriers moved by 0.06 eV (root mean square; 4% of their mean), and one of them by about 20%. Another, which moves 26 atoms, didn't converge there. At the same structures, 94 r²SCAN barriers, none of them O₂'s, differed in VASP by 0.05 eV (root mean square; 4% of their mean), and the oxide ion's by 9%. Against the RPA at the same structures, 131 barriers of F, Cl, N₂ and the oxide ion differed by 8% in r²SCAN, 4% in HSE06, 5% in DD-PBE0 and 14% in HISS (root mean squares, over their mean of 1.3 eV). These defects' prefactors weren't tested, and nor was the harmonic approximation.", "lab_check": "We know of no measured barrier or rate that is surely this defect's, so these values are unchecked.", "cell": {"atoms": "Ga48 Zn24 O96", "side_Å": 12.83, "film's_density_g/cm³": 5.08}, "site": "cell 1, site 114, an O that was chosen at random, apart from its cell's others", "charges": [{"charge": "−1", "start": {"it_is": "a chloride ion", "its_anions": [{"atom": "Cl", "its_metals_(and_how_many_O_each_has)": "Ga at 2.21 Å (3 O)", "Bader_charge_e": -0.66}]}, "search": "42 relaxations at neighbouring places, 39 NEBs and 14 saddles, some of which may be the same", "hops": [{"hop": "Cl moves to another place", "its_move_Å": 5.28, "its_metals": {"kept": "none", "lost": "Ga", "gained": "GaZn"}, "saddles_on_the_way": 4, "film's_change": {"furthest_move": "Cl by 5.28 Å", "move_over_0.5_Å": "1 Cl, 3 O, 1 Ga and 1 Zn", "bonds_broken": "2 Zn–O", "bonds_made": "1 Ga–O and 2 Zn–O"}, "saddle": {"its_unstable_mode_moves_most": "Cl", "its_anions": [{"atom": "Cl", "its_metals_(and_how_many_O_each_has)": "Zn at 2.45 Å (4 O), Ga at 2.48 Å (4 O), Ga at 2.69 Å (4 O)", "Bader_charge_e": -0.71}], "atoms_within_3.5_Å_of_the_moving_Cl_xyz": "Cl 0.00 0.00 0.00; Zn -1.53 1.21 -1.48; Ga 1.19 -2.06 0.71; Ga 2.41 1.06 0.54; O 2.60 -0.83 0.43; O -2.54 -0.57 -1.01; O -0.34 -2.82 0.11; O 1.16 2.16 1.48; Ga -0.57 2.78 0.65; Ga -1.97 -2.19 -0.44; O -0.05 2.76 -1.12; O -1.20 1.83 2.17; O 2.77 1.57 -1.21; O -2.37 2.55 -0.23", "imaginary_wavenumber_cm⁻¹": 62}, "end": {"it_is": "a chloride ion", "its_anions": [{"atom": "Cl", "its_metals_(and_how_many_O_each_has)": "Ga at 2.42 Å (4 O), Zn at 2.45 Å (4 O)", "Bader_charge_e": -0.69}]}, "end_over_the_start_eV": {"r²SCAN": 0.21, "HSE06": 0.26, "DD-PBE0": 0.21, "HISS": 0.19, "HSE06, relaxed": 0.26}, "barrier_eV": {"r²SCAN": 1.12, "HSE06": 1.15, "DD-PBE0": 1.12, "HISS": 1.14, "HSE06, relaxed": 1.16}, "barrier's_range_across_methods": {"eV": 0.03, "percent_of_their_mean": 3}, "repeats": [{"method": "Exact exchange with RPA correlation in our DFT code, on r²SCAN's orbitals, with a screening cutoff of 200 eV and at the same k-point and structures. The program warns of so coarse a mesh, but in one InGaZnO₄ cell a 2×2×2 one moved a level and two barriers of vacancies or H by under 0.01 eV (about 1% of a barrier).", "barrier_eV": 1.12}], "zero-point_change_eV": 0.04, "rates": {"100 °C": {"prefactor_THz": 0.052, "log10_of_the_rate_per_second": {"r²SCAN": -4.4, "HSE06": -4.9, "DD-PBE0": -4.5, "HISS": -4.7, "HSE06, relaxed": -4.9}, "range_in_decades": 0.5}, "250 °C": {"prefactor_THz": 0.056, "log10_of_the_rate_per_second": {"r²SCAN": -0.1, "HSE06": -0.4, "DD-PBE0": -0.1, "HISS": -0.3, "HSE06, relaxed": -0.4}, "range_in_decades": 0.3}, "400 °C": {"prefactor_THz": 0.057, "log10_of_the_rate_per_second": {"r²SCAN": 2.4, "HSE06": 2.1, "DD-PBE0": 2.3, "HISS": 2.2, "HSE06, relaxed": 2.1}, "range_in_decades": 0.3}}}, {"hop": "Cl moves to another place", "its_move_Å": 3.7, "its_metals": {"kept": "none", "lost": "Ga", "gained": "GaZn"}, "saddles_on_the_way": 2, "film's_change": {"furthest_move": "Cl by 3.70 Å", "move_over_0.5_Å": "1 Cl, 5 O, 3 Zn and 2 Ga", "bonds_broken": "1 Ga–O and 5 Zn–O", "bonds_made": "3 Ga–O and 3 Zn–O"}, "saddle": {"its_unstable_mode_moves_most": "Cl", "its_anions": [{"atom": "Cl", "its_metals_(and_how_many_O_each_has)": "Ga at 2.38 Å (4 O), Zn at 2.68 Å (3 O)", "Bader_charge_e": -0.66}], "atoms_within_3.5_Å_of_the_moving_Cl_xyz": "Cl 0.00 0.00 0.00; Ga -1.09 -1.88 0.98; Zn 1.68 -1.58 1.35; O 0.11 -1.27 2.45; O 2.42 1.05 -1.26; O -1.16 -2.58 -0.77; O 0.47 3.03 0.31; Ga 1.32 0.68 -2.70; O -0.29 -0.14 -3.20; Zn -1.63 -1.46 -2.42; Ga 0.33 0.29 3.38; Ga 1.97 2.72 -0.71", "imaginary_wavenumber_cm⁻¹": 56}, "end": {"it_is": "a chloride ion", "its_anions": [{"atom": "Cl", "its_metals_(and_how_many_O_each_has)": "Ga at 2.30 Å (4 O), Zn at 2.46 Å (3 O)", "Bader_charge_e": -0.65}]}, "end_over_the_start_eV": {"r²SCAN": 1.86, "HSE06": 2.0, "DD-PBE0": 2.0, "HISS": 2.11, "HSE06, relaxed": 2.0}, "barrier_eV": {"r²SCAN": 2.08, "HSE06": 2.18, "DD-PBE0": 2.19, "HISS": 2.26, "HSE06, relaxed": 2.18}, "barrier's_range_across_methods": {"eV": 0.19, "percent_of_their_mean": 9}, "zero-point_change_eV": 0.01, "rates": {"100 °C": {"prefactor_THz": 2.1, "log10_of_the_rate_per_second": {"r²SCAN": -15.7, "HSE06": -17.1, "DD-PBE0": -17.3, "HISS": -18.2, "HSE06, relaxed": -17.2}, "range_in_decades": 2.5}, "250 °C": {"prefactor_THz": 2.3, "log10_of_the_rate_per_second": {"r²SCAN": -7.6, "HSE06": -8.6, "DD-PBE0": -8.8, "HISS": -9.4, "HSE06, relaxed": -8.7}, "range_in_decades": 1.8}, "400 °C": {"prefactor_THz": 2.3, "log10_of_the_rate_per_second": {"r²SCAN": -3.2, "HSE06": -4.0, "DD-PBE0": -4.1, "HISS": -4.6, "HSE06, relaxed": -4.0}, "range_in_decades": 1.4}}}], "barriers_of_the_other_hops_that_were_found,_in_r²SCAN_at_the_lower_cutoff_eV": [2.73, 2.99], "notes": ["While its hops were searched, it settled 0.10 eV under the first search's lowest form, in r²SCAN, and they start from there."]}], "note_on_the_runs": "A run of rough relaxations has up to four, with the time of all and the steps of the longest.", "run_times": ["rough r²SCAN relaxations of a search, in our DFT code, 12 runs (169 atoms): 189 to 740 s each on 4 vCPUs (AMD EPYC, AMD EPYC 9755).", "rough r²SCAN bands, with their saddles and descents, in our DFT code, 39 runs (169 atoms): 323 to 4,738 s each on 4 vCPUs (AMD EPYC, AMD EPYC 9755, Intel Xeon).", "r²SCAN saddle search and single point, in our DFT code, 2 runs (169 atoms): 193 to 337 s each on 8 vCPUs (AMD EPYC, AMD EPYC 9755).", "single points in HSE06, DD-PBE0, HISS, with the search for lower states, in our DFT code, 4 runs (169 atoms): 38 to 44 s each on one H100.", "HSE06 saddle search and single point, in our DFT code, 2 runs (169 atoms): 26 to 30 s each on one H100.", "r²SCAN relaxation and single point, in our DFT code, 2 runs (169 atoms): 146 to 163 s each on 8 vCPUs (AMD EPYC).", "HSE06 relaxation and single point, in our DFT code, 2 runs (169 atoms): 21 to 26 s each on one H100.", "the whole cell's rough r²SCAN force constants, by finite differences, in our DFT code, 3 runs (169 atoms): 163 to 178 s each on one H100.", "single point with r²SCAN, then the RPA, in our DFT code, 2 runs (169 atoms): 88 to 94 s each on one H100."]}